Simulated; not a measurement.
{"formula": "YV6Ge6", "space_group": "P6/mmm", "property": "Bader charges", "method": {"name": "r²SCAN, with Bader's analysis of the density", "program": "our DFT code", "known_error": "In our tests on over 100 crystals, our DFT code's and VASP's mean charges of an element differed by 0.01 e in the median, and by about 0.3 e at most, in perchlorates, where our DFT code's match a calculation with all the electrons."}, "notes": ["Sites are numbered by element in the order of the structure's list, and are given only where an element's atoms differ by 0.05 e or more.", "A Bader charge is not an oxidation state: in a salt it's usually smaller, and in an alloy it also counts how the atoms share the space.", "Our own script averages the atoms' charges, and gives any maximum of the density on a bond between two like atoms of a non-metal or metalloid to those atoms.", "Electrons between the atoms, as in an electride, count as an atom's unless the density has a maximum there."], "structure": {"cell": {"a": 5.225, "c": 8.429}, "sites": [["Y", "1a", 0, 0, 0], ["V", "6i", 0.5, 0, 0.2516], ["Ge", "2c", "1/3", "2/3", 0], ["Ge", "2d", "1/3", "2/3", 0.5], ["Ge", "2e", 0, 0, 0.3406]], "relaxed_in": "r²SCAN", "starting_structure": "a guess, made by putting other elements into another crystal's structure, and relaxing or resizing it with learned potentials"}, "values": {"mean_charges_e": {"Y": 1.58, "V": 0.67, "Ge": -0.94}, "charges_of_unlike_sites_e": {"Ge1": -1.25, "Ge2": -0.7, "Ge3": -0.85}, "mean_basin_volumes_Å3": {"Y": 14.2, "V": 11.5, "Ge": 19.4}}, "ground_state": {"method": "r²SCAN", "program": "our DFT code", "energy_above_hull_meV_per_atom": 0, "magnetic_order": "none"}, "run_times": {"this_property": ["Our DFT code, r²SCAN single point with Bader charges (13 atoms, 600 k-points): 36 s on 4 vCPUs (AMD EPYC)."]}}